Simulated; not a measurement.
{"film": "amorphous In–Ga–Zn oxide (In:Ga:Zn = 3:2:1)", "defect": "an oxygen vacancy", "series": "Oxygen vacancies in amorphous In–Ga–Zn oxide (In:Ga:Zn = 3:2:1), from site to site", "method": "Plane-wave PAW DFT in our DFT code, at the one k-point (¼, ¼, ¼) and at the film's own fixed lattice. r²SCAN found the structures, with the middle of a smooth cutoff at 330 eV in the searches and then at 540 eV. HSE06, DD-PBE0 and HISS are single points at those structures, at 510 eV. DD-PBE0 has 1/ε∞ = 0.267 of exact exchange, by the film's calculated ε∞, and HISS is a double range-separated hybrid. An even number of electrons was relaxed without spin, and then tested for a lower magnetic state in r²SCAN, but in the hybrids only at saddles with a narrow gap. \"HSE06, relaxed\" is no single point, but has each structure converged again in HSE06. At each charge DFT relaxed starting structures about the site, and for a full shell that stayed there a learned potential proposed more. The lowest form at the site was taken, which needn't be the lowest in the cell. Where hops were searched, it then settled, step by step, into any lower minimum that it reaches with its electrons kept, either over less than 0.2 eV or, if that minimum is no hop away, by a way no higher than its lowest hop. Values are for the settled form unless they say otherwise. A vacancy lies at that O site of the perfect film which is left over when all O are matched to those by the least movement, so it can move while trapped electrons stay on some of the same metals. An ionised one often settles at another site, and its main level then includes that move. Annealing, which wasn't done, would let an ionised one find lower sites and the glass close up further about it, and so raise its levels. A hop moves an O or H by over 1.5 Å to another site, or changes what an H is bonded to. It keeps any trapped electrons at every minimum and saddle on its way, and in r²SCAN has a barrier back of at least 0.15 eV. Its barrier is r²SCAN's highest saddle over the start, with no zero-point energy or correction for images. Where it has several, those within 0.1 eV of that one were tested too, and some lower ones, as where its prefactor is large. Its rate adds the waiting time over any of them that lengthens the wait by a quarter or more in some method. An untested one may still be the slowest. A rate is along that one way, and counts no time in any minimum but the start. A hop's end may fall further. A single hop may be undone, so these aren't the activation energies of diffusion. Climbing-image nudged elastic bands (NEBs) ran towards the likeliest neighbouring minima. A saddle was sought at each hump, and any that converged was relaxed down both sides, until saddles, or NEBs with no hump, joined the two ends, or a few rounds had run. The lowest hops found are given, with each sort of end in turn. Rates are from harmonic transition-state theory with quantum modes and no thermal expansion, times Skodje and Truhlar's tunnelling factor for a parabolic barrier. A prefactor is one saddle's rate divided by exp(−barrier/kT), so it includes the zero-point energy, which the barrier leaves out. Every method's rate has r²SCAN's prefactor, in which any other mode within 15 cm⁻¹ of zero counts as 15. The modes are the whole cell's, at the lower cutoff. Structures and charges are r²SCAN's. In, Ga and Zn count as bonded to O within 2.65, 2.35 and 2.5 Å, and to H within 2.45, 2.2 and 2.25. A bond to O is broken or made if it passes that by 0.15 Å on both sides. Coordinates are in Å from the O, the vacant site, the H or the middle of two H.", "film's_making": "The film is modelled by 8 cubic, periodic and stoichiometric cells of 174 atoms, with no surface and no hydrogen of their own. A learned potential cooled each from a melt, at 10 K/ps from 1,900 to 700 K, at no pressure. r²SCAN relaxed the cells to zero pressure, though a cube keeps a shear stress of about 1 GPa, and aged them: it put a vacancy (neutral, and +2) or a proton at each O, or a hydride beside each metal atom, relaxed, undid that and relaxed again, and kept any form that was over 0.04 eV lower with no O–O or metal–metal bond. A wider search can still find lower ones. A sputtered or ALD film isn't made so, and its structure may differ.", "known_errors": "At 34 sites r²SCAN's search was repeated with twice the effort and another seed. Of their 50 lowest barriers, 37 stayed within 0.05 eV. The rest moved by a median of 24%, and three several-fold, mostly as the defect began in another form. At the full cutoff and with opposite finite differences, 12 hops' r²SCAN prefactors moved by 0.08 of a decade (root mean square; 20%), but the harmonic approximation itself wasn't tested. Converged again in cells eight times as large, in r²SCAN at the lower cutoff, 61 barriers moved by 0.10 eV (root mean square; 12% of their mean), and most where the defect rearranges the film widely. Nine more had saddles whose filled level lay over r²SCAN's conduction edge or within 0.3 eV of it, and at least four of those ionised. Even with their electrons kept at the defect, the nine fell by 25% on average (17% in HSE06 at those structures), and two by over 75%. At the same structures, 31 r²SCAN barriers differed in VASP by 0.05 eV (root mean square; 6%). Against the RPA at the same structures, 36 barriers of defects with H were on average 12% lower in r²SCAN, and 7 to 8% in HSE06 and DD-PBE0, while HISS's scattered by 12%. For 24 of bare vacancies, the root mean square difference was 5% in HSE06 and DD-PBE0, 10% in r²SCAN and 14% in HISS. ", "lab_check": "We found no measured barrier or rate that is known to be this defect's, so these values are unchecked. Models of films' anneals and transistors' drift that were built on like calculations have missed their tests against measurements.", "cell": {"atoms": "In36 Ga24 Zn12 O102", "side_Å": 13.07, "film's_density_g/cm³": 6.15}, "site": "cell 7, site 111 (In2Ga), an O that was chosen at random, apart from its cell's others", "charges": [{"charge": "+2", "start": {"vacant_O_site_in_the_perfect_film": {"its_metals_(and_how_many_O_each_has)": "Ga at 1.85 Å (5 O), In at 2.08 Å (6 O), In at 2.15 Å (6 O)", "Bader_charge_e": -1.28, "electron's_potential_energy_over_the_mean_at_O_eV": 0.72}}, "search": "11 relaxations at neighbouring places, 43 NEBs and 64 saddles, after pooling with another search in this cell", "hops": [{"hop": "the vacancy moves", "saddles_on_the_way": 4, "film's_change": {"furthest_move": "O by 2.36 Å", "move_over_0.5_Å": "11 O, 7 In, 1 Ga and 1 Zn", "bonds_broken": "12 In–O, 2 Ga–O and 2 Zn–O", "bonds_made": "10 In–O, 2 Ga–O and 1 Zn–O"}, "saddle": {"its_unstable_mode_moves_most": "O", "moving_O's_metals": "Ga at 1.77 Å (4 O), In at 2.01 Å (5 O)", "atoms_within_3.5_Å_of_the_moving_O_xyz": "O 0.00 0.00 0.00; Ga 0.36 1.60 0.65; In 0.46 -1.78 -0.81; O -1.55 -1.74 -1.52; O 1.45 2.54 -0.46; O -1.17 2.68 1.04; O 1.13 1.76 2.35; O -2.12 -1.94 1.48; In 0.39 -0.11 3.27; In -1.78 -0.14 -2.83; O 2.17 -2.53 0.54; O 1.93 -1.64 -2.31", "imaginary_wavenumber_cm⁻¹": 124}, "end": {"metals_about_the_emptied_site": "In3Ga"}, "end_over_the_start_eV": {"r²SCAN": 0.09, "HSE06": -0.07, "DD-PBE0": -0.07, "HISS": -0.2, "HSE06, relaxed": -0.03}, "barrier_eV": {"r²SCAN": 0.47, "HSE06": 0.36, "DD-PBE0": 0.37, "HISS": 0.3, "HSE06, relaxed": 0.4}, "barrier's_range_across_methods": {"eV": 0.17, "percent_of_their_mean": 44}, "zero-point_change_eV": 0.04, "other_saddles_that_slow_it": [{"over_r²SCAN's_highest_eV": {"r²SCAN": -0.05, "HSE06": 0.03, "DD-PBE0": 0.04, "HISS": 0.17}, "imaginary_wavenumber_cm⁻¹": 86, "zero-point_change_eV": -0.01, "prefactor_THz": {"100 °C": 0.27, "250 °C": 0.25, "400 °C": 0.25}}, {"over_r²SCAN's_highest_eV": {"r²SCAN": -0.17, "HSE06": 0.01, "DD-PBE0": 0.02, "HISS": 0.21}, "imaginary_wavenumber_cm⁻¹": 56, "zero-point_change_eV": -0.04, "prefactor_THz": {"100 °C": 22.0, "250 °C": 19.0, "400 °C": 18.0}}], "rates": {"100 °C": {"prefactor_THz": 0.022, "log10_of_the_rate_per_second": {"r²SCAN": 4.0, "HSE06": 5.4, "DD-PBE0": 5.2, "HISS": 5.1, "HSE06, relaxed": 4.8}, "range_in_decades": 1.4}, "250 °C": {"prefactor_THz": 0.026, "log10_of_the_rate_per_second": {"r²SCAN": 5.9, "HSE06": 6.8, "DD-PBE0": 6.7, "HISS": 6.8, "HSE06, relaxed": 6.4}, "range_in_decades": 1.0}, "400 °C": {"prefactor_THz": 0.028, "log10_of_the_rate_per_second": {"r²SCAN": 6.9, "HSE06": 7.6, "DD-PBE0": 7.6, "HISS": 7.7, "HSE06, relaxed": 7.3}, "range_in_decades": 0.8}}, "notes": ["Its rates count the other saddles given too, while the barrier and the prefactor beside them are those of r²SCAN's highest alone. A height over it is from single points at both saddles, as the search left them, with spin tested only at a narrow gap. Relaxed HSE06 takes HSE06's."]}, {"hop": "the vacancy moves", "saddles_on_the_way": 4, "film's_change": {"furthest_move": "O by 2.55 Å", "move_over_0.5_Å": "12 O, 8 In, 2 Ga and 1 Zn", "bonds_broken": "13 In–O, 3 Ga–O and 1 Zn–O", "bonds_made": "14 In–O, 2 Ga–O and 1 Zn–O"}, "saddle": {"its_unstable_mode_moves_most": "O", "moving_O's_metals": "In at 2.14 Å (5 O), In at 2.18 Å (6 O), In at 2.42 Å (5 O)", "atoms_within_3.5_Å_of_the_moving_O_xyz": "O 0.00 0.00 0.00; In -1.34 0.50 1.59; In 0.80 -1.81 0.93; In -0.90 -0.73 -2.13; O -0.50 2.41 0.62; O 0.63 -2.11 -1.29; Ga 1.49 2.01 0.60; O -1.26 -1.63 1.80; Ga -1.26 2.41 -1.10; O 1.49 1.51 2.31; O -1.50 1.27 -2.53; O 3.10 1.34 -0.15", "imaginary_wavenumber_cm⁻¹": 113}, "end": {"metals_about_the_emptied_site": "In2Ga"}, "end_over_the_start_eV": {"r²SCAN": 0.27, "HSE06": 0.23, "DD-PBE0": 0.24, "HISS": 0.24, "HSE06, relaxed": 0.26}, "barrier_eV": {"r²SCAN": 1.27, "HSE06": 1.2, "DD-PBE0": 1.21, "HISS": 1.21, "HSE06, relaxed": 1.23}, "barrier's_range_across_methods": {"eV": 0.07, "percent_of_their_mean": 6}, "zero-point_change_eV": 0.04, "rates": {"100 °C": {"prefactor_THz": 0.15, "log10_of_the_rate_per_second": {"r²SCAN": -5.9, "HSE06": -5.0, "DD-PBE0": -5.2, "HISS": -5.2, "HSE06, relaxed": -5.5}, "range_in_decades": 0.9}, "250 °C": {"prefactor_THz": 0.19, "log10_of_the_rate_per_second": {"r²SCAN": -0.9, "HSE06": -0.3, "DD-PBE0": -0.4, "HISS": -0.4, "HSE06, relaxed": -0.6}, "range_in_decades": 0.7}, "400 °C": {"prefactor_THz": 0.2, "log10_of_the_rate_per_second": {"r²SCAN": 1.8, "HSE06": 2.3, "DD-PBE0": 2.2, "HISS": 2.2, "HSE06, relaxed": 2.1}, "range_in_decades": 0.5}}}, {"hop": "the vacancy moves", "saddles_on_the_way": 4, "film's_change": {"furthest_move": "O by 3.14 Å", "move_over_0.5_Å": "12 O, 7 In and 1 Ga", "bonds_broken": "12 In–O, 2 Ga–O and 2 Zn–O", "bonds_made": "11 In–O and 3 Ga–O"}, "saddle": {"its_unstable_mode_moves_most": "O", "moving_O's_metals": "Ga at 1.92 Å (5 O), In at 2.05 Å (5 O)", "atoms_within_3.5_Å_of_the_moving_O_xyz": "O 0.00 0.00 0.00; Ga 0.98 1.12 -1.22; In 1.49 -0.39 1.35; O 2.21 1.48 0.39; O -0.30 2.57 -0.89; O -1.37 -2.45 -0.44; In -2.49 -1.27 0.89; In -1.81 2.25 0.56; O -2.99 0.66 -0.01; O 0.92 0.12 -2.94; O 1.43 -2.53 1.50; O -0.40 2.64 2.06", "imaginary_wavenumber_cm⁻¹": 70}, "end": {"metals_about_the_emptied_site": "In3Zn"}, "end_over_the_start_eV": {"r²SCAN": 0.45, "HSE06": 0.41, "DD-PBE0": 0.44, "HISS": 0.48, "HSE06, relaxed": 0.46}, "barrier_eV": {"r²SCAN": 1.37, "HSE06": 1.39, "DD-PBE0": 1.43, "HISS": 1.58, "HSE06, relaxed": 1.43}, "barrier's_range_across_methods": {"eV": 0.21, "percent_of_their_mean": 15}, "zero-point_change_eV": -0.02, "rates": {"100 °C": {"prefactor_THz": 1.2, "log10_of_the_rate_per_second": {"r²SCAN": -6.4, "HSE06": -6.6, "DD-PBE0": -7.2, "HISS": -9.2, "HSE06, relaxed": -7.3}, "range_in_decades": 2.8}, "250 °C": {"prefactor_THz": 1.1, "log10_of_the_rate_per_second": {"r²SCAN": -1.1, "HSE06": -1.3, "DD-PBE0": -1.7, "HISS": -3.2, "HSE06, relaxed": -1.8}, "range_in_decades": 2.0}, "400 °C": {"prefactor_THz": 1.0, "log10_of_the_rate_per_second": {"r²SCAN": 1.8, "HSE06": 1.6, "DD-PBE0": 1.3, "HISS": 0.2, "HSE06, relaxed": 1.3}, "range_in_decades": 1.6}}}]}, {"charge": "0", "start": {"vacant_O_site_in_the_perfect_film": {"its_metals_(and_how_many_O_each_has)": "Ga at 1.85 Å (5 O), In at 2.08 Å (6 O), In at 2.15 Å (6 O)", "Bader_charge_e": -1.28, "electron's_potential_energy_over_the_mean_at_O_eV": 0.72}, "trapped_electrons": {"of_the_highest_filled_level": "In with 4 O has 19% (and gains 0.57 e), In with 4 O has 14% (and gains 0.49 e)", "closest_of_those_metals": "In–In at 3.12 Å, against 4.10 in the perfect film"}}, "search": "12 relaxations at neighbouring places, 9 NEBs and 8 saddles", "ionising": "It can give electrons to the conduction band. In r²SCAN the lowest such way found has its top 0.00 eV over the start. That is only an upper bound, and has no rate, since the band lies well over its true edge at this k-point.", "hops": "None with a converged saddle and its electrons trapped all the way was found within about 3.5 eV, which doesn't show that there is none."}], "note_on_the_runs": "A run of rough relaxations has up to four, with the time of all and the steps of the longest.", "run_times": ["rough r²SCAN relaxations of a search, in our DFT code, 6 runs (173 atoms): 378 to 998 s each on 4 vCPUs (AMD EPYC, Intel Xeon).", "rough r²SCAN bands, with their saddles and descents, in our DFT code, 38 runs (173 atoms): 82 to 2,766 s each on 8 vCPUs (AMD EPYC, AMD EPYC 9755, Intel Xeon).", "rough r²SCAN bands, with their saddles and descents, in our DFT code, 14 runs (173 atoms): 154 to 3,468 s each on 4 vCPUs (AMD EPYC, Intel Xeon).", "a rough r²SCAN saddle and its descents, in our DFT code, 5 runs (173 atoms): 428 to 577 s each on 4 vCPUs (AMD EPYC 9755, Intel Xeon).", "r²SCAN saddle search and single point, in our DFT code, 3 runs (173 atoms): 271 to 311 s each on 8 vCPUs (AMD EPYC).", "single points in HSE06, DD-PBE0, HISS, with the search for lower states, in our DFT code, 6 runs (173 atoms): 42 to 63 s each on one H100.", "HSE06 saddle search and single point, in our DFT code, 3 runs (173 atoms): 32 to 38 s each on one H100.", "r²SCAN relaxation and single point, in our DFT code, 4 runs (173 atoms): 220 to 702 s each on 8 vCPUs (AMD EPYC, Intel Xeon).", "HSE06 relaxation and single point, in our DFT code, 3 runs (173 atoms): 25 to 26 s each on one H100.", "the whole cell's rough r²SCAN force constants, by finite differences, in our DFT code, 7 runs (173 atoms): 193 to 251 s each on one H100.", "single points in r²SCAN, HSE06, DD-PBE0, HISS, with the search for lower states, in our DFT code, 4 runs (173 atoms): 43 to 49 s each on one H100."]}